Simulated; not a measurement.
{"subject": "Segregation of O to the Σ7 (321)[-111] symmetric tilt boundary of Cu (fcc)", "series": ["Guests at the Σ7 (321)[-111] symmetric tilt boundary of Cu (fcc), in which the guest changes", "O at the grain boundaries of Cu (fcc), in which the boundary changes", "O at the Σ7 (321)[-111] symmetric tilt boundary of fcc metals, in which the host changes"], "method": "Plane-wave PAW r²SCAN, at a cutoff of 540 eV, with no spin–orbit coupling, zero-point energy or entropy. The periodic cell has 200 sites and one guest for every 0.96 nm² of the boundary, 9.1 Å from its images. Its size is fixed, and its second boundary, whose atoms are held, is 12.2 Å away. The learned potential PET-MAD proposed forms at the boundary from 78 starts. r²SCAN relaxed 6 of those forms, mostly the likeliest to be lowest. The perfect crystal, in a cell of 108 sites, was searched likewise. The starts had the guest both on sites and in holes, and an atom that it replaces goes to the perfect crystal. A guest beside a vacancy wasn't tried, and a large one may lie lower there. Relaxations ran to 0.015 eV/Å, looser than the program's default, on 4 k-points with a Gaussian smearing of 0.25 eV. Each energy is a single point on 26 k-points, at a smearing of 0.15 eV, with a search for lower electronic states, extrapolated to no smearing. In those the program solves a few k-points and interpolates to the rest, which isn't its default, and the search's trials take a coarser mesh. The other cells' meshes are about as dense. The other methods are such single points on r²SCAN's lowest structures, scaled to their own volume of Cu: PBEsol (510 eV, lengths × 0.9964) and RPBE (510 eV, lengths × 1.0269). Neighbours are an element's atoms up to 1.25 times as far as its nearest. A segregation energy is a form's energy less that of the guest's lowest form in the perfect crystal, so a negative one means that the boundary binds it. Whether the guest would dissolve or precipitate isn't tested.", "known_errors": "In our tests on 14 cases in metals, twice the area moved the lowest segregation energy by 0.04 eV on average (6% of the mean size, and at most 0.20 eV), and the change in the work of separation by 0.05 eV on average (5% of the mean size, and at most 0.39 eV). Harder searches on other potentials found a form over 0.05 eV lower, in the bulk or at the boundary, in none of 40 random cases, and on the faces in 1 of 40.", "lab_check": "This sort missed its lab check, of segregation energies in metals. Differences between guests' enthalpies in one metal were off by 0.43 eV, or 139% of their measured size. The median of three of our higher-energy boundaries stood for a polycrystal. Ours is the lowest site's energy at 0 K, while a measurement is made hot, and averages over many sites.", "clean_boundary": {"method": "r²SCAN", "crystal": "fcc", "sigma": 7, "disorientation_deg": 38.21, "energy_J_m2": 0.951, "excess_volume_A": 0.25, "work_of_separation_J_m2": 2.79, "roomiest_hole_radius_A": 1.97, "roomiest_hole_radius_in_the_bulk_A": 1.79, "repeat_in_coincidence_cells": 1, "found_by": "A search of 1,609 trials on interatomic potentials, ranked by the learned PET-MAD, varied the grains' slide, the boundary's number of atoms and its repeat, at the crystal's composition. r²SCAN relaxed the lowest candidates, and this is the lowest of those that ended soundly, or the simplest that ties with it."}, "in_the_perfect_crystal": [{"form": "interstitial", "r²SCAN": {"nearest_site_of_the_clean_cell_A": 1.79, "guest_to_neighbours_A": {"Cu": [1.96, 1.96, 1.96, 1.96, 1.97, 1.97]}, "guest_Voronoi_volume_A3": 7.6, "largest_move_of_the_host_A": 0.18, "guest_Bader_charge_e": -1.17}}, {"form": "in place of Cu", "r²SCAN": {"site_without_the_guest": {"neighbours": "12 Cu at a mean 2.53 Å", "Voronoi_volume_A3": 11.4}, "guest_off_that_site_A": 0.98, "guest_to_neighbours_A": {"Cu": [2.0, 2.0, 2.0, 2.01]}, "guest_Voronoi_volume_A3": 10.8, "largest_move_of_the_host_A": 0.07, "guest_Bader_charge_e": -1.06, "above_the_lowest_eV": 0.28}}], "at_the_boundary": [{"form": "interstitial, 0.8 Å from the plane", "such_places_per_nm2": 4.18, "r²SCAN": {"nearest_site_of_the_clean_cell_A": 1.68, "guest_to_neighbours_A": {"Cu": [1.96, 1.99, 2.0, 2.03, 2.13]}, "guest_Voronoi_volume_A3": 9.3, "largest_move_of_the_host_A": 0.33, "guest_Bader_charge_e": -1.1, "segregation_energy_eV": -0.91}}, {"form": "interstitial, 1.8 Å from the plane", "such_places_per_nm2": 4.18, "r²SCAN": {"nearest_site_of_the_clean_cell_A": 1.09, "guest_to_neighbours_A": {"Cu": [1.99, 2.0, 2.01, 2.06, 2.08]}, "guest_Voronoi_volume_A3": 9.6, "largest_move_of_the_host_A": 0.92, "guest_Bader_charge_e": -1.1, "segregation_energy_eV": -0.87}}, {"form": "interstitial, 0.5 Å from the plane", "such_places_per_nm2": 4.18, "r²SCAN": {"nearest_site_of_the_clean_cell_A": 1.54, "guest_to_neighbours_A": {"Cu": [1.91, 1.97, 2.0, 2.01, 2.02]}, "guest_Voronoi_volume_A3": 9.2, "largest_move_of_the_host_A": 0.41, "guest_Bader_charge_e": -1.11, "segregation_energy_eV": -0.82}}, {"form": "in place of Cu, 0.4 Å from the plane (the tightest site)", "such_places_per_nm2": 4.18, "r²SCAN": {"site_without_the_guest": {"neighbours": "10 Cu at a mean 2.47 Å", "Voronoi_volume_A3": 11.3}, "guest_off_that_site_A": 0.72, "guest_to_neighbours_A": {"Cu": [2.0, 2.02, 2.08, 2.1, 2.19, 2.36]}, "guest_Voronoi_volume_A3": 10.0, "largest_move_of_the_host_A": 0.36, "guest_Bader_charge_e": -1.09, "segregation_energy_eV": -0.79}}, {"form": "interstitial, 0.6 Å from the plane", "such_places_per_nm2": 4.18, "r²SCAN": {"nearest_site_of_the_clean_cell_A": 1.84, "guest_to_neighbours_A": {"Cu": [2.01, 2.02, 2.04, 2.08, 2.15, 2.19]}, "guest_Voronoi_volume_A3": 8.8, "largest_move_of_the_host_A": 0.19, "guest_Bader_charge_e": -1.11, "segregation_energy_eV": -0.77}}], "lowest_form": {"segregation_energy_eV": {"r²SCAN": -0.91, "PBEsol": -0.96, "RPBE": -0.78}, "agreement": "The methods agree on the sign. In r²SCAN, PBEsol and RPBE the boundary binds the guest. They span 0.18 eV, or 19% of the largest."}, "cohesion": {"method": "The cell is parted at the weakest cut that was found for the clean boundary (others may be as weak) by 13 Å of vacuum, with a dipole correction, and relaxed. The change in the work of separation is the guest's energy on the faces less that in its lowest form at the boundary (Rice and Wang's measure), so a positive one strengthens it and a negative one embrittles it. This is ideal brittle parting, with no plasticity, and it matters only as far as the guest gathers there. r²SCAN relaxed 4 of the potential's forms on the faces.", "lab_check": "This sort passed its lab check, of the sign of a guest's effect on cohesion in metals. Most of those measurements are loose, and the size of the change is unchecked.", "with_the_guest_in_its_lowest_form_on_or_just_under_either_face": {"form": "added, 0.7 Å beyond the outermost plane of a face", "r²SCAN": {"guest_to_neighbours_A": {"Cu": [1.85, 1.86, 1.9]}, "largest_move_of_the_host_A": 0.18, "guest_Bader_charge_e": -1.03, "change_in_work_function_eV": 0.3, "segregation_energy_eV": -2.06}, "change_in_work_of_separation_eV_per_guest": {"r²SCAN": -1.15, "PBEsol": -1.24, "RPBE": -1.21}, "at_this_coverage": {"r²SCAN": {"J_m2": -0.19, "percent_of_the_clean_work": -6.9}}, "agreement": "The methods agree on the sign. In r²SCAN, PBEsol and RPBE it lowers the work of separation of the boundary. They span 0.09 eV, or 7% of the largest."}, "with_the_guest_left_where_that_cut_finds_it": "the same form"}, "structure": {"about": "The lowest form at the boundary, relaxed in r²SCAN, in Å, from the guest outwards. The boundary is normal to z.", "cell": [[8.258, -3.862, 0.0], [8.258, 7.724, 0.0], [0.0, 0.0, 24.392]], "atoms": "O 0.00 0.00 0.00; Cu 1.47 1.27 0.28; Cu -0.42 0.23 -1.93; Cu 1.49 -1.32 -0.15; Cu -0.77 -1.48 1.16; Cu -0.74 1.04 1.70; Cu 1.37 -0.38 2.25; Cu -0.63 2.68 -0.18; Cu -0.51 -2.35 -1.37; Cu -2.83 -0.03 0.87; Cu -2.56 -0.90 -1.27; Cu 1.64 -1.22 -2.54; Cu -2.53 1.56 -1.36; Cu 3.44 -0.01 0.86; Cu 1.66 1.25 -2.93; Cu 1.35 -2.86 1.71; Cu 1.36 2.13 2.64; Cu 1.69 3.00 -1.29; Cu -0.43 2.68 -2.53; Cu -0.73 -0.62 3.59; Cu -2.79 2.46 1.03; Cu -2.79 -2.72 0.22; Cu 3.73 -0.89 -1.25; Cu -0.72 -3.89 0.85; Cu -0.44 -1.45 -3.83; Cu 1.36 3.85 0.85; Cu -0.74 3.48 2.19; Cu 3.68 1.56 -1.34; Cu -2.79 -1.75 2.63; Cu -2.48 -0.04 -3.46; Cu -2.79 0.78 3.14; Cu 1.75 -3.59 -1.61; Cu 3.43 2.49 1.05; Cu -0.73 -3.09 3.14; Cu -0.41 1.01 -4.34; Cu -0.73 1.85 4.07; Cu 3.42 -1.76 2.60; Cu -2.49 -2.62 -2.92; Cu 3.41 0.79 3.14; Cu 1.33 -2.02 4.09; Cu 1.33 0.48 4.57; Cu -0.39 -4.76 -1.26; Cu -4.77 -1.29 -0.16; Cu -4.84 1.13 0.20; Cu 3.73 -0.03 -3.43; Cu -0.70 5.05 0.24; Cu 1.65 -0.36 -4.85; Cu -2.50 2.44 -3.78; Cu -0.41 -3.90 -3.45; Cu -4.89 -0.39 2.20; Cu -4.61 -1.21 -2.53; Cu 1.66 3.84 -3.46; Cu 1.65 -2.86 -4.33; Cu -4.55 1.23 -2.90; Cu -2.81 -4.24 2.19; Cu 1.33 4.64 3.14; Cu -2.80 -0.90 5.01; Cu 3.69 2.45 -3.78; Cu 5.49 1.02 1.68; Cu -4.85 -2.84 1.70; Cu -0.42 5.10 -2.91; Cu 1.32 -4.50 3.58; Cu 3.40 3.24 3.58; Cu -4.41 -3.59 -1.61; Cu 1.66 2.13 -5.29; Cu 1.33 2.97 5.01; Cu -0.75 -2.27 5.51; Cu -0.42 3.50 -4.86; Cu -0.74 0.21 5.99; Cu -2.48 -1.74 -5.30; Cu 3.39 -0.90 5.00; Cu 5.90 0.27 -1.58; Cu 5.58 2.60 -0.16; Cu -0.41 -0.63 -6.25; Cu -0.74 4.34 4.56; Cu -2.47 0.76 -5.78; Cu -2.80 -3.39 4.57; Cu -2.81 1.60 5.50; Cu 5.45 -0.63 3.56; Cu -0.41 -3.10 -5.78; Cu 3.39 1.60 5.50; Cu -4.86 -2.01 4.09; Cu -4.55 -0.37 -4.85; Cu -4.87 0.47 4.56; Cu 3.72 -1.74 -5.28; Cu 1.32 -1.19 6.45; Cu 5.76 2.65 -2.51; Cu -4.54 -2.85 -4.33; Cu -2.48 -4.23 -4.85; Cu 3.72 0.77 -5.77; Cu -0.74 -4.76 5.00; Cu -0.40 1.84 -6.72; Cu -0.75 2.67 6.44; Cu 5.47 1.85 4.08; Cu 1.32 -3.66 5.99; Cu -6.92 -1.41 1.06; Cu -6.65 -2.30 -1.36; Cu 1.31 1.32 6.94; Cu 1.67 -2.03 -6.72; Cu 5.78 1.01 -4.32; Cu 1.66 0.47 -7.22; Cu -2.47 3.23 -6.23; Cu 1.66 4.63 -5.78; Cu -6.65 -1.43 -3.80; Cu -2.82 -0.05 7.37; Cu -2.82 -2.54 6.94; Cu 3.72 3.23 -6.24; Cu 3.39 4.07 5.99; Cu -0.76 -1.42 7.89; Cu 5.45 0.20 5.98; Cu 3.38 -0.05 7.36; Cu -2.46 -0.91 -7.67; Cu 3.37 -2.54 6.93; Cu -4.88 -1.19 6.45; Cu 7.54 2.11 2.62; Cu -2.47 -3.40 -7.23; Cu -4.53 -2.03 -6.73; Cu -0.75 -3.92 7.37; Cu 1.67 2.96 -7.67; Cu 1.31 3.81 7.37; Cu -0.40 4.33 -7.23; Cu -0.40 -2.28 -8.15; Cu -0.74 1.01 8.43; Cu -4.53 0.47 -7.22; Cu 3.74 -0.91 -7.66; Cu -2.46 1.58 -8.15; Cu -0.38 0.19 -8.66; Cu -2.83 2.44 7.89; Cu 5.44 2.67 6.45; Cu 1.29 -0.38 8.77; Cu 3.36 2.44 7.90; Cu 1.32 -2.85 8.43; Cu -0.39 -4.77 -7.67; Cu 5.79 1.83 -6.72; Cu 3.73 1.58 -8.14; Cu -6.60 -0.63 -6.24; Cu -6.94 -2.27 5.51; Cu 1.68 -1.22 -9.08; Cu -0.39 2.64 -9.08; Cu -0.78 3.48 8.77; Cu 1.69 -3.67 -8.66; Cu 1.30 2.22 9.31; Cu 7.85 2.12 -5.29; Cu 1.67 1.31 -9.61; Cu -2.83 -1.64 9.31; Cu 3.36 -1.65 9.31; Cu -4.91 -0.38 8.77; Cu 5.45 1.01 8.43; Cu -2.83 0.80 9.69; Cu -4.87 -2.85 8.43; Cu -2.84 -4.24 8.77; Cu -0.77 -3.07 9.69; Cu -4.52 -1.22 -9.08; Cu -2.46 -2.56 -9.62; Cu 3.36 0.80 9.69; Cu 7.50 1.32 6.94; Cu -2.43 -0.06 -10.03; Cu 5.81 0.19 -8.65; Cu -4.51 -3.67 -8.66; Cu -0.88 -0.67 10.56; Cu -6.96 -1.42 7.90; Cu -0.38 -1.46 -10.53; Cu 3.77 -0.06 -10.02; Cu -4.53 1.31 -9.62; Cu -6.59 -2.28 -8.15; Cu -0.36 -3.92 -10.02; Cu 1.29 4.66 9.69; Cu 1.70 3.80 -10.03; Cu -0.40 5.17 -9.62; Cu -0.73 1.91 10.84; Cu 1.26 0.48 10.96; Cu -2.44 2.40 -10.53; Cu 1.33 -1.96 10.84; Cu 5.81 2.64 -9.08; Cu -0.37 0.94 -11.19; Cu 3.75 2.40 -10.53; Cu 1.69 -0.44 -11.36; Cu 3.24 3.19 10.56; Cu 1.18 -4.53 10.56; Cu 1.69 -2.92 -11.19; Cu -0.81 4.35 10.96; Cu -2.87 -3.38 10.96; Cu 5.31 -0.67 10.56; Cu -0.38 3.42 -11.36; Cu -4.94 0.48 10.96; Cu -4.86 -1.96 10.84; Cu 7.49 2.22 9.31; Cu -4.50 -0.44 -11.36; Cu 5.46 1.91 10.84; Cu 1.69 2.27 -11.98; Cu -2.57 0.81 12.03; Cu -2.44 -1.59 -11.98; Cu -2.44 -4.30 -11.36; Cu -4.50 -2.92 -11.19; Cu -0.51 -3.05 12.03; Cu -6.57 -1.46 -10.53; Cu 3.62 0.81 12.03; Cu 5.82 0.94 -11.19; Cu 3.75 -1.59 -11.98; Cu 1.55 4.68 12.03; Cu -0.38 -5.45 -11.98"}, "run_times": ["relaxations with the learned potential PET-MAD, which propose the guest's sites, 3 runs (108 to 200 atoms): 90 to 905 s each on 16 vCPUs (AMD EPYC).", "r²SCAN relaxation, 4 runs (108 to 109 atoms): 102 to 119 s each on 8 vCPUs (AMD EPYC).", "r²SCAN single point, with a search for lower electronic states, in the DFT code, 11 runs (108 to 201 atoms): 39 to 141 s each on one H200.", "PBEsol stresses of the perfect crystal, for its lattice, in the DFT code (1 atoms): 4 s on 16 vCPUs (AMD EPYC).", "PBEsol single point, with a search for lower electronic states, in the DFT code, 6 runs (108 to 201 atoms): 24 to 57 s each on one H200.", "RPBE stresses of the perfect crystal, for its lattice, in the DFT code (1 atoms): 5 s on 16 vCPUs (AMD EPYC).", "RPBE single point, with a search for lower electronic states, in the DFT code, 6 runs (108 to 201 atoms): 30 to 63 s each on one H200.", "r²SCAN relaxation, 9 runs (200 to 201 atoms): 192 to 489 s each on 16 vCPUs (AMD EPYC, Intel Xeon).", "r²SCAN single point, with a search for lower electronic states, in the DFT code (200 atoms): 1,347 s on 32 vCPUs (Intel Xeon).", "r²SCAN relaxation, 6 runs (200 to 201 atoms): 15 to 20 s each on one H200."]}